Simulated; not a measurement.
{"formula": "CaGaB3O7", "space_group": "Cmme", "property": "lattice thermal conductivity", "of": {"temperature_K": 600}, "method": {"name": "the phonons' Boltzmann equation with three-phonon, four-phonon and isotope scattering, and wave-like tunnelling between branches, on forces from r²SCAN", "program": "The DFT code, phono3py 4.13 and FourPhonon 1.3, with our own scripts for the force constants", "known_error": "In our test of r²SCAN near 300 K on 44 crystals that are bonded in three dimensions, it lay typically 13% above single crystals' measured values and 50% above polycrystals', and one in ten was off by a factor of 2."}, "notes": ["The crystal is taken as perfectly ordered, and any mixing of its elements on one kind of site, as in a solid solution, would usually lower the conductivity, and greatly if their masses differ widely.", "The conductivity is a mean over directions, for the perfect lattice as it is at 0 K, whether or not that survives to this temperature.", "The force constants were fitted to the forces in 58 randomly displaced supercells, with Born charges found by perturbation theory with r²SCAN.", "The strongest bonds set the cubic forces' share, which says little of a loosely held atom.", "The carriers' medians are weighted by the heat that each mode carries, and that of the free path needn't be the product of the other two. These medians follow whichever modes still carry the heat, so more scattering can raise them.", "Branches are counted from the lowest at each wavevector.", "The phonons' mesh has 270 wavevectors, and a listed mode's share of the heat is that of all its equivalent wavevectors together. The modes nearest Γ also stand for the longer waves that the mesh misses, so their shares, and those of the lowest frequencies, depend on the mesh. The four-phonon rates are sampled at random, so the lifetime and share of a mode that is scattered mostly that way can be far off.", "Tunnelling between branches is in the conductivity, and is left out of the shares of the heat and of the medians.", "An element's sites are numbered in the order in which the structure lists them.", "Wavevectors q are in the reciprocal axes of the conventional cell.", "The remaining notes are on the crystal's structure and ground state.", "The gap in r²SCAN is typically 20 to 30% too narrow, by our tests."], "structure": {"cell": {"a": 7.968, "b": 11.806, "c": 4.464}, "sites": [["Ca", "4e", 0.25, 0.25, 0], ["Ga", "4c", 0, 0, 0], ["B", "4b", 0.25, 0, 0.5], ["B", "8m", 0, 0.1379, 0.4599], ["O", "4g", 0, 0.25, 0.3296], ["O", "8m", 0, 0.1356, 0.7735], ["O", "16o", 0.1478, 0.0748, 0.3085]], "relaxed_in": "r²SCAN", "starting_structure": "a guess, made by putting other elements into another crystal's structure, and relaxing or resizing it with learned potentials"}, "values": {"conductivity_W_per_m_K": 4.5, "conductivity_by_axis_W_per_m_K": {"a": 4.5, "b": 5.5, "c": 3.6}, "isotopically_pure_conductivity_W_per_m_K": 4.6, "conductivity_in_100_nm_grains_W_per_m_K": 4.1, "conductivity_by_axis_within_one_100_nm_grain_W_per_m_K": {"a": 4.1, "b": 5.1, "c": 3.1}, "frequency_below_which_heat_is_carried_in_100_nm_grains_cm-1": {"50%": 178, "90%": 693}, "percent_of_heat_by_the_lowest_three_branches_in_100_nm_grains": 37, "lattice_thermal_diffusivity_mm2_per_s": 1.1, "isochoric_heat_capacity_MJ_per_m3_K": 3.93, "heat_carriers": {"median_free_path_nm": 3.2, "median_speed_km_per_s": 4.3, "median_lifetime_ps": 1.1, "percent_of_heat_capacity_that_carries_half_the_heat": 1.8}, "frequency_below_which_heat_is_carried_cm-1": {"50%": 148, "90%": 686}, "percent_of_heat_by_frequency_cm-1": {"0 to 100": 36, "100 to 200": 22, "200 to 300": 9, "300 to 400": 7, "400 to 500": 6, "500 to 600": 8, "600 to 700": 6, "700 to 800": 2, "800 to 900": 1, "over 900": 5}, "percent_of_heat_by_branch": {"1": 10, "2": 23, "3": 10, "4": 5, "5": 1, "6": 2, "7 to 72": 49}, "modes_that_carry_the_most_heat": [{"branch": 2, "at": "q = (0, 1/3, 1/9)", "equivalent_wavevectors": 4, "frequency_cm-1": 78, "speed_km_per_s": 5.9, "lifetime_ps": 10, "percent_of_heat": 5.1}, {"branch": 2, "at": "q = (1/5, 0, 1/9)", "equivalent_wavevectors": 4, "frequency_cm-1": 70, "speed_km_per_s": 5.5, "lifetime_ps": 10, "percent_of_heat": 4.0}, {"branch": 4, "at": "q = (0, 1/3, 1/9)", "equivalent_wavevectors": 4, "frequency_cm-1": 116, "speed_km_per_s": 8.2, "lifetime_ps": 3.0, "percent_of_heat": 2.8}, {"branch": 2, "at": "q = (1/5, 1/3, 1/9)", "equivalent_wavevectors": 8, "frequency_cm-1": 85, "speed_km_per_s": 5.1, "lifetime_ps": 4.0, "percent_of_heat": 2.6}, {"branch": 3, "at": "q = (1/5, 0, 0)", "equivalent_wavevectors": 2, "frequency_cm-1": 75, "speed_km_per_s": 8.4, "lifetime_ps": 4.5, "percent_of_heat": 2.4}, {"branch": 3, "at": "q = (0, 0, 1/9)", "equivalent_wavevectors": 2, "frequency_cm-1": 82, "speed_km_per_s": 9.8, "lifetime_ps": 3.2, "percent_of_heat": 2.3}, {"branch": 2, "at": "q = (1/5, 1/3, 0)", "equivalent_wavevectors": 4, "frequency_cm-1": 69, "speed_km_per_s": 4.9, "lifetime_ps": 6.5, "percent_of_heat": 2.2}, {"branch": 2, "at": "q = (0, 0, 1/9)", "equivalent_wavevectors": 2, "frequency_cm-1": 42, "speed_km_per_s": 5.0, "lifetime_ps": 8.2, "percent_of_heat": 1.5}], "heat_capacity_weighted_anharmonic_linewidth_percent_of_frequency": 3.7, "cubic_forces_at_classical_thermal_displacements_percent_of_harmonic": 15, "four_phonon_percent_of_heat_carrying_phonons_scattering": 19, "tunnelling_percent_of_conductivity": 26}, "ground_state": {"method": "r²SCAN", "program": "dft", "energy_above_hull_meV_per_atom": 4, "magnetic_order": "none"}, "notes_on_the_results": {"notes": ["The conductivity would be 29% higher without four-phonon scattering, and unchanged in the relaxation-time approximation.", "Our own correction for the longest sound waves, which phono3py's mesh samples poorly, gives 9% of the conductivity.", "The grains' walls are taken to scatter every phonon. The conductivity in grains includes 1.2 W/(m K) of tunnelling, which was calculated again with the walls' scattering added to the modes' widths. The values by axis within one grain include tunnelling.", "Tunnelling isn't calculated again for the mean values without four-phonon scattering and with one isotope of each element, but is held at 1.2 W/(m K).", "By the fitted force constants, the lowest optical mode at Γ is 109 cm⁻¹, with 91% of its kinetic energy on Ca; and the lowest mode of the waves that double the cell, at q = (0, 0, 1/2), is 62 cm⁻¹, with 52% of its kinetic energy on O (28% on O1 and 19% on O3) and 39% on Ca. A mode can be low because its atoms are heavy, so these shares needn't show which atom is held most loosely.", "A separate calculation of its harmonic spectrum, by frozen waves, found no imaginary mode at its own wavevectors."]}, "run_times": {"this_property": ["Drawing of randomly displaced supercells: 2 s on 4 vCPUs (AMD EPYC).", "r²SCAN single point, 62 runs: from 7 s (72 atoms, 2×2×2 k-mesh) to 21 s (120 atoms, 9 k-points) on 16 vCPUs (AMD EPYC), summing to 12 min.", "r²SCAN DFPT permittivity and Born charges with their ground state (24 atoms, 54 k-points, further k-points of its own for the field's response): 12 s on 16 vCPUs (AMD EPYC).", "phono3py and FourPhonon, phonon Boltzmann transport with three-phonon scattering and randomly sampled four-phonon processes, after a fit of force constants to given forces (24 atoms, 270 three-phonon q-points): 4.2 min on 16 vCPUs (AMD EPYC).", "Together these used 4.4 vCPU-hours."]}}